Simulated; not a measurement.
{"film": "amorphous Ga₂O₃", "defect": "one Cl in place of an O", "series": "Cl atoms in place of O in amorphous Ga₂O₃, from site to site", "method": "Plane-wave PAW DFT in our DFT code, at the one k-point (¼, ¼, ¼) and at the film's own fixed lattice. r²SCAN found the structures, with the middle of a smooth cutoff at 330 eV in the searches and then at 540 eV. HSE06, DD-PBE0 and HISS are single points at those structures, at 510 eV. DD-PBE0 has 1/ε∞ = 0.307 of exact exchange, by the film's calculated ε∞, and HISS is a double range-separated hybrid. An even number of electrons was relaxed without spin, and then tested for a lower magnetic state in r²SCAN, but not in the hybrids. \"HSE06, relaxed\" is no single point, but has each structure converged again in HSE06. At each charge DFT relaxed starting structures about the site. Where a first round of those gave a form of the wanted sort, with an even number of electrons, a learned potential proposed more. The lowest form of that sort was taken, which needn't be the lowest in the cell. Where hops were searched, it then settled, step by step, into any lower minimum that it reaches with its charge kept, either over less than 0.2 eV or, if that minimum is no hop away, by a way no higher than its lowest hop. The film wasn't annealed about it. At +1 it's the ion Cl⁻ at the chosen O's site, or within 2.5 Å of it. At −1, r²SCAN searched for a form that traps two further electrons on metals, of which one lies within 4.2 Å of that site or of the ion. Where there is none, or the level (+1/−1) lies over the conduction edge, it's a shallow donor as far as this search shows, and any such trap is at most metastable. Its starts had the ion at or beside its site, so that form and level are for an ion that has had no time to diffuse away. Parting into a neutral vacancy and a distant ion is often lower, and is estimated apart, where both were calculated. That adds the vacancy's formation energy to that of the added ion that is its cell's lowest in r²SCAN, with no interaction or barrier. Charge 0 wasn't searched, since all three traps of one electron that we tested gave it to the band in a larger cell. A hop moves the defect by over 1.5 Å, or changes which anions are bonded to each other. It keeps its charge all the way, and in r²SCAN has a barrier back of at least 0.15 eV. Ways on which the charge leaves for a band weren't aimed at, and don't count. A move of under 2.5 Å counts only if the ion both loses a metal and gains one. Changing places with an O was hardly searched. A hop may only cross the void that it's in, and leaving that can take several times as much, so the lowest doesn't show how mobile it is. Its hops were aimed at places between the film's atoms. Most leave its own site vacant, though an O may move in. Those by way of a second vacancy, which may be far lower, weren't searched. A hop's barrier is r²SCAN's highest saddle over the start, with no zero-point energy or correction for images. Where it has several, those within 0.1 eV of that one were tested too, and some lower ones, as where its prefactor is large. Its rate adds the waiting time over any of them that lengthens the wait by a quarter or more in some method. An untested one may still be the slowest. A rate is along that one way, and counts no time in any minimum but the start. A hop's end may fall further. A single hop may be undone, so these aren't the activation energies of diffusion. Climbing-image nudged elastic bands (NEBs) ran towards the likeliest neighbouring minima. A saddle was sought at each hump, and any that converged was relaxed down both sides, until saddles, or NEBs with no hump, joined the two ends, or a few rounds had run. The lowest hops found are given, with each sort of end in turn. Rates are from harmonic transition-state theory with quantum modes and no thermal expansion, times Skodje and Truhlar's tunnelling factor for a parabolic barrier. A prefactor is one saddle's rate divided by exp(−barrier/kT), so it includes the zero-point energy, which the barrier leaves out. Every method's rate has r²SCAN's prefactor, in which any other mode within 15 cm⁻¹ of zero counts as 15. The modes are the whole cell's, at the lower cutoff. Structures and charges are r²SCAN's. A way that was still unjoined after a few rounds of NEBs was dropped, unless those put it under every joined hop, in which case more were run. In, Ga and Zn count as bonded to O, F or N within 2.65, 2.35 and 2.5 Å, and to Cl within 0.35 more. Two anions are bonded within 2.1 Å, or 2.3 with Cl. A metal's count of O leaves out an added O₂. Its bond to O is broken or made if it passes that length by 0.15 Å on both sides.", "film's_making": "The film is modelled by 8 cubic, periodic and stoichiometric cells of 180 atoms, with no surface and no hydrogen of their own. A learned potential cooled each from a melt, at 10 K/ps from 1,900 to 700 K, at no pressure. r²SCAN relaxed the cells to zero pressure, though a cube keeps a shear stress of about 1 GPa, and aged them: it put a vacancy (neutral, and +2) or a proton at each O, or a hydride beside each metal atom, relaxed, undid that and relaxed again, and kept any form that was over 0.04 eV lower with no O–O or metal–metal bond. A wider search can still find lower ones. A sputtered or ALD film isn't made so, and its structure may differ.", "known_errors": "At 14 sites of seven such defects in two compositions, r²SCAN's search was repeated with about twice the starts and paths. Two, of F and Cl in an O's place, found lower starts and hadn't ended. Of the others' 14 lowest barriers, eight stayed within 0.05 eV, and six fell, by 3 to 23%, so a lower hop is often missed. Converged again in cells four times as large, in r²SCAN at the lower cutoff, 13 barriers moved by 0.06 eV (root mean square; 4% of their mean), and one of them by about 20%. Another, which moves 26 atoms, didn't converge there. At the same structures, 94 r²SCAN barriers, none of them O₂'s, differed in VASP by 0.05 eV (root mean square; 4% of their mean), and the oxide ion's by 9%. Against the RPA at the same structures, 131 barriers of F, Cl, N₂ and the oxide ion differed by 8% in r²SCAN, 4% in HSE06, 5% in DD-PBE0 and 14% in HISS (root mean squares, over their mean of 1.3 eV). These defects' prefactors weren't tested, and nor was the harmonic approximation.", "lab_check": "We know of no measured barrier or rate that is surely this defect's, so these values are unchecked.", "cell": {"atoms": "Ga72 O108", "side_Å": 12.96, "film's_density_g/cm³": 5.26}, "site": "cell 8, site 156 (Ga3), an O that was chosen at random, apart from its cell's others", "charges": [{"charge": "+1", "start": {"it_is": "a chloride ion", "its_anions": [{"atom": "Cl", "its_metals_(and_how_many_O_each_has)": "Ga at 2.35 Å (4 O), Ga at 2.47 Å (4 O)", "Bader_charge_e": -0.66}]}, "search": "36 relaxations at neighbouring places, 18 NEBs and 16 saddles, some of which may be the same", "hops": [{"hop": "Cl moves to another place", "its_move_Å": 1.95, "its_metals": {"kept": "Ga", "lost": "Ga", "gained": "Ga"}, "from_its_site_at_the_start_and_the_end_Å": [0.3, 2.1], "an_O_ends_within_1_Å_of_where_it_was": false, "saddles_on_the_way": 2, "film's_change": {"furthest_move": "Cl by 1.95 Å", "move_over_0.5_Å": "1 Cl, 6 O and 1 Ga", "bonds_broken": "3 Ga–O", "bonds_made": "4 Ga–O"}, "saddle": {"its_unstable_mode_moves_most": "O", "its_anions": [{"atom": "Cl", "its_metals_(and_how_many_O_each_has)": "Ga at 2.31 Å (4 O)", "Bader_charge_e": -0.68}], "moving_O's_metals": "Ga at 1.80 Å (4 O), Ga at 1.87 Å (4 O)", "atoms_within_3.5_Å_of_the_moving_O_xyz": "O 0.00 0.00 0.00; Ga 0.34 -0.55 1.68; Ga -1.76 0.53 -0.34; Ga 0.60 2.38 -0.10; O -0.97 2.06 -1.00; O 1.06 -1.88 -1.71; Ga -0.83 -2.03 -1.69; O -2.37 -1.10 -0.99; Cl -0.53 1.49 2.33; O 1.15 -2.33 1.09; O -1.13 -1.69 2.10; O 2.34 1.87 0.01; Ga 3.26 0.47 -0.83; O 1.73 -0.67 2.92", "imaginary_wavenumber_cm⁻¹": 106}, "end": {"it_is": "a chloride ion", "its_anions": [{"atom": "Cl", "its_metals_(and_how_many_O_each_has)": "Ga at 2.32 Å (4 O), Ga at 2.56 Å (4 O)", "Bader_charge_e": -0.66}]}, "end_over_the_start_eV": {"r²SCAN": 0.81, "HSE06": 0.85, "DD-PBE0": 0.84, "HISS": 0.88, "HSE06, relaxed": 0.85}, "barrier_eV": {"r²SCAN": 1.07, "HSE06": 1.12, "DD-PBE0": 1.12, "HISS": 1.17, "HSE06, relaxed": 1.12}, "barrier's_range_across_methods": {"eV": 0.1, "percent_of_their_mean": 9}, "zero-point_change_eV": 0.0, "rates": {"100 °C": {"prefactor_THz": 20.0, "log10_of_the_rate_per_second": {"r²SCAN": -1.1, "HSE06": -1.8, "DD-PBE0": -1.8, "HISS": -2.5, "HSE06, relaxed": -1.8}, "range_in_decades": 1.4}, "250 °C": {"prefactor_THz": 22.0, "log10_of_the_rate_per_second": {"r²SCAN": 3.0, "HSE06": 2.6, "DD-PBE0": 2.6, "HISS": 2.1, "HSE06, relaxed": 2.6}, "range_in_decades": 1.0}, "400 °C": {"prefactor_THz": 23.0, "log10_of_the_rate_per_second": {"r²SCAN": 5.4, "HSE06": 5.0, "DD-PBE0": 5.0, "HISS": 4.6, "HSE06, relaxed": 5.0}, "range_in_decades": 0.8}}}], "barriers_of_the_other_hops_that_were_found,_in_r²SCAN_at_the_lower_cutoff_eV": [2.02, 3.15], "notes": ["While its hops were searched, it settled 0.06 eV under the first search's lowest form, in r²SCAN, and they start from there."]}], "note_on_the_runs": "A run of rough relaxations has up to four, with the time of all and the steps of the longest.", "run_times": ["rough r²SCAN relaxations of a search, in our DFT code, 10 runs (180 atoms): 475 to 2,218 s each on 4 vCPUs (AMD EPYC, AMD EPYC 9755, Intel Xeon).", "rough r²SCAN bands, with their saddles and descents, in our DFT code, 18 runs (180 atoms): 269 to 7,004 s each on 4 vCPUs (AMD EPYC, AMD EPYC 9755, Intel Xeon).", "r²SCAN saddle search and single point, in our DFT code (180 atoms): 426 s on 8 vCPUs (AMD EPYC 9755).", "single points in HSE06, DD-PBE0, HISS, with the search for lower states, in our DFT code, 2 runs (180 atoms): 38 to 49 s each on one H100.", "HSE06 saddle search and single point, in our DFT code (180 atoms): 26 s on one H100.", "r²SCAN relaxation and single point, in our DFT code (180 atoms): 293 s on 8 vCPUs (AMD EPYC 9755).", "HSE06 relaxation and single point, in our DFT code (180 atoms): 21 s on one H100.", "the whole cell's rough r²SCAN force constants, by finite differences, in our DFT code, 2 runs (180 atoms): 180 to 191 s each on one H100."]}